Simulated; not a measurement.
{"material": "Fddd Sc₂Te₃(001) on R-3m Ba₃Nb₂O₈(01-12)", "family": "junctions of semiconductors and insulators", "design": {"substrate": "Ba3Nb2O8", "film": "Sc2Te3", "fit": 1}, "method": "One abrupt interface between two stoichiometric slabs in vacuum, at 0 K, with the film strained to the substrate. Indices are on the axes of each space group's standard setting. Each crystal was relaxed beforehand in r²SCAN+rVV10 in VASP. The learned potential PET-MAD ranked its faces and endings, and with D3 chose the arrangement, and but for magnetic metals and some other magnets set the film's thinning and inner displacements and each slab's far face, which DFT holds as they are. r²SCAN+rVV10 in our DFT code (PAW, 480 eV, dipole correction) relaxed up to 6 Å on each side of the interface, and the same atoms of each slab alone, for up to three pairs of endings. The values are those of the pair with the highest work of separation less the cost of its two cuts, which is the potential's less what the bare slabs gain in DFT. Band edges are those of the unstrained bulk crystals in HSE06, plus any spin–orbit shift from r²SCAN in VASP, lined up by the atoms' potentials in each slab's middle, and followed to the interface along any field there.", "check_against_measurements": {"summary": "The valence offsets were compared with published measurements on 103 pairs, whatever face was measured, and the conduction offsets on 40, many of them derived from measured gaps. They were 0.91 and 0.93 eV off (root mean square). Half of the valence offsets were within 0.38 eV, but 19 missed by over 1 eV, and the worst by 3.9 eV. Sorted afterwards, those with a face that is said to be made neutral by a partly filled plane, or with a warning of a field, did no better than predicting no change, and those with a gap of over 6 eV were about 1.2 eV off. The work and the dipole are unchecked. About a fifth of the library was added after this comparison: most of its magnets, ordered alloys and semimetals, every crystal of over 24 atoms, and those with Pr, Nd or a noble gas.", "properties": {"valence offset": {"bar": "missed, with a mean error in a change of 0.92 eV, against a bar of 0.35 and 1.76 for predicting no change", "least_change_taken_as_resolved": "0.95 eV"}, "conduction offset": {"bar": "missed, with a mean error in a change of 0.70 eV, against a bar of 0.35 and 1.42 for predicting no change", "least_change_taken_as_resolved": "0.95 eV"}}}, "known_limit": "Our DFT code often warns that a k-mesh, which is shifted off Γ, lacks the crystal's symmetry. For 107 bulk crystals with that warning, the HSE06 gaps were within 0.1 eV of VASP's. Its effect on the slabs is untested.", "warnings": ["Nothing tests how far the two crystals would react in time, or whether this interface could be grown. Other faces, endings or oxygen contents can give very different values."], "caution": "Some of these results are doubtful; see the notes after them.", "substrate": {"formula": "Ba3Nb2O8", "space_group": "R-3m", "lattice_lengths_A": [6.006, 6.006, 21.349], "face": "(01-12)", "cells_in_the_ending": 1, "outer_planes_before_relaxing": "O, BaO at 0.4 Å, Nb at 1.3 Å, BaO₂ at 2.1 Å", "on_the_relaxed_bare_face": "each element's outermost atom lies at a depth of 0.0 Å for O, 0.6 Å for Ba and 1.4 Å for Nb", "hse06_gap_eV": 6.19, "r2scan_rvv10_gap_without_spin_orbit_coupling_eV": 5.24, "spin_orbit_coupling_included": true, "bare_ionisation_energy_eV": 6.84, "bare_electron_affinity_eV": 0.65}, "film": {"formula": "Sc2Te3", "space_group": "Fddd", "lattice_lengths_A": [8.261, 11.688, 24.725], "face": "(001)", "cells_in_the_ending": 1, "outer_planes_before_relaxing": "ScTe₂, Sc₂Te₂ at 2.1 Å", "on_the_relaxed_bare_face": "each element's outermost atom lies at a depth of 0.0 Å for Te and 0.5 Å for Sc", "note": "The lattice lengths are the unstrained crystal's, and the bare levels the strained film's.", "hse06_gap_eV": 0.33, "r2scan_rvv10_gap_without_spin_orbit_coupling_eV": 0.25, "spin_orbit_coupling_included": true, "bare_ionisation_energy_eV": 4.67, "bare_electron_affinity_eV": 4.34}, "fit": "2 cells of Sc₂Te₃(001) on 2 of Ba₃Nb₂O₈(01-12), with [100] along [01-1-1], in 95.1 Å² and 184 atoms; the film is strained by +2.8% and −4.2% in the plane and +1.1% along its normal", "values": {"valence_offset_eV": 3.96, "conduction_offset_eV": -1.9, "work_of_separation_J_per_m2": 0.93, "shortest_distance_across_A": 1.96, "interface_dipole_eV": 1.79, "alignment": "straddling (type I), with the lower conduction edge in Sc₂Te₃ and the higher valence edge in Sc₂Te₃"}, "standard_errors": {}, "definitions": {"valence_offset_eV": "The film's valence edge less the substrate's.", "conduction_offset_eV": "The film's conduction edge less the substrate's.", "work_of_separation_J_per_m2": "The energy to part the interface into two relaxed slabs, with the film still strained.", "shortest_distance_across_A": "The shortest distance between an atom of the substrate and one of the film.", "interface_dipole_eV": "How far joining raises the film's levels against the substrate's, from where a common vacuum level puts them."}, "search": ["the learned potential PET-MAD, with D3's dispersion, relaxed 32 placings, and has a work of separation of 0.95 J/m² for this one", "Ba₃Nb₂O₈ ends, before relaxing and in one cell of its face, in O, BaO at 0.4 Å, Nb at 1.3 Å, BaO₂ at 2.1 Å", "Sc₂Te₃ ends, before relaxing and in one cell of its face, in ScTe₂, Sc₂Te₂ at 2.1 Å"], "other_endings": [], "bonding": "shortest distance across 1.96 Å (Sc–O, the film's atom first); contacts within 1.17 times their covalent radii and 0.7 Å of both atoms' shortest: Sc–O 2.1 per nm² at 1.96 Å, Te–Ba 5.3 per nm² at 3.25–4.01 Å", "structure": {"cell_A": [[0.0, 7.916, 0.0], [-12.012, 0.0, 0.0], [0.0, 0.0, 57.6]], "symbols": "O Ba O Nb O O Ba O O Nb O Ba O O Ba O Nb O O Ba O O Nb O Ba O O Ba O Nb O O Ba O O Nb O Ba O O Ba O Nb O O Ba O O Nb O Ba O O Ba O Nb O O Ba O O Nb O Ba O O Ba O Nb O O Ba O O Nb O Ba O O Ba O Nb O O Ba O O Nb O Ba O O Ba O Nb O O Ba O O Nb O Ba O Te Te Sc Sc Te Te Sc Sc Te Te Te Te Sc Sc Te Te Sc Sc Te Te Te Te Sc Sc Te Te Sc Sc Te Te Te Te Sc Sc Te Te Sc Sc Te Te Te Te Sc Sc Te Te Sc Sc Te Te Te Te Sc Sc Te Te Sc Sc Te Te Te Te Sc Sc Te Te Sc Sc Te Te Te Te Sc Sc Te Te Sc Sc Te Te", "substrate_atoms": 104, "positions_from_the_learned_potential_A": [[-6.55, 5.89, 7.1], [-2.87, 4.95, 7.68], [-0.54, 0.85, 8.07], [-6.05, 7.05, 8.43], [-4.35, 3.4, 9.27], [-1.54, 3.59, 9.4], [-2.75, 1.13, 9.54], [-1.22, 6.67, 9.85], [-4.22, 6.82, 8.9], [-5.92, 3.26, 10.25], [-6.07, 1.65, 11.15], [-2.98, 5.16, 11.29], [-5.77, 4.55, 11.57], [-3.07, 7.82, 11.9], [-6.01, 7.21, 12.26], [-2.96, 2.88, 12.46], [-3.0, 1.22, 13.22], [-1.5, 5.68, 13.93], [-4.51, 5.68, 13.93], [-6.01, 3.36, 14.11], [-4.51, 1.04, 14.28], [-1.5, 1.04, 14.28], [-3.0, 5.5, 14.99], [-3.0, 3.85, 15.8], [-0.0, 7.45, 15.97], [-3.0, 6.83, 16.28], [-6.01, 2.17, 16.61], [-3.0, 1.55, 16.92], [-0.0, 5.15, 17.09], [-6.01, 3.49, 17.9], [-4.5, 0.05, 18.61], [-1.51, 0.05, 18.61], [-3.0, 5.64, 18.78], [-1.51, 3.31, 18.95], [-4.5, 3.31, 18.95], [-6.01, 7.78, 19.67], [-5.9, 6.08, 20.36], [-2.99, 1.76, 20.57], [-6.03, 1.16, 21.01], [-2.81, 4.43, 21.25], [-5.96, 3.84, 21.52], [-3.1, 7.36, 21.74], [-2.87, 5.72, 22.56], [-1.28, 2.67, 23.7], [-4.25, 2.39, 23.06], [-5.54, 7.9, 23.38], [-4.42, 5.43, 23.53], [-1.24, 5.65, 23.45], [-2.97, 2.27, 24.38], [-2.92, 0.5, 24.67], [-11.58, 4.33, 25.06], [-3.7, 3.21, 25.89], [-0.55, 5.89, 7.1], [-8.88, 4.95, 7.68], [-6.55, 0.85, 8.07], [-0.05, 7.05, 8.43], [-10.35, 3.4, 9.27], [-7.54, 3.59, 9.4], [-8.75, 1.13, 9.54], [-7.22, 6.67, 9.85], [-10.22, 6.82, 8.9], [-11.93, 3.26, 10.25], [-0.06, 1.65, 11.15], [-8.99, 5.16, 11.29], [-11.78, 4.55, 11.57], [-9.08, 7.82, 11.9], [-0.0, 7.21, 12.26], [-8.97, 2.88, 12.46], [-9.01, 1.22, 13.22], [-7.5, 5.68, 13.93], [-10.52, 5.68, 13.93], [-12.01, 3.36, 14.11], [-10.52, 1.04, 14.28], [-7.5, 1.04, 14.28], [-9.01, 5.5, 14.99], [-9.01, 3.85, 15.8], [-6.01, 7.45, 15.97], [-9.01, 6.83, 16.28], [-12.01, 2.17, 16.61], [-9.01, 1.55, 16.92], [-6.01, 5.15, 17.09], [-12.01, 3.49, 17.9], [-10.5, 0.05, 18.61], [-7.51, 0.05, 18.61], [-9.01, 5.64, 18.78], [-7.51, 3.31, 18.95], [-10.5, 3.31, 18.95], [-12.01, 7.78, 19.67], [-0.01, 6.05, 20.29], [-9.01, 1.74, 20.68], [-0.07, 1.12, 21.06], [-8.99, 4.3, 21.48], [-11.99, 3.84, 21.5], [-8.88, 7.19, 21.21], [-8.9, 5.87, 22.47], [-7.26, 1.99, 23.86], [-10.24, 2.01, 23.44], [-0.16, 0.13, 23.7], [-10.42, 6.02, 23.52], [-7.29, 5.85, 23.39], [-8.91, 1.96, 24.72], [-9.32, 0.48, 25.88], [-6.16, 4.28, 25.11], [-9.04, 3.6, 25.48], [-9.26, 4.56, 50.49], [-3.74, 4.57, 50.5], [-6.5, 4.57, 49.93], [-3.5, 2.59, 48.42], [-6.49, 2.42, 48.21], [-6.51, 6.72, 48.2], [-3.49, 6.55, 48.4], [-6.5, 4.57, 46.24], [-3.57, 4.55, 46.26], [-9.42, 4.58, 46.26], [-6.44, 6.57, 44.19], [-6.55, 2.56, 44.19], [-3.49, 6.54, 44.12], [-6.5, 4.57, 42.12], [-9.5, 4.65, 42.1], [-3.49, 4.48, 42.1], [-6.49, 0.61, 42.08], [-3.49, 6.54, 40.08], [-6.56, 2.61, 40.0], [-6.43, 6.52, 40.0], [-3.43, 4.53, 37.94], [-9.56, 4.59, 37.94], [-0.49, 4.56, 37.87], [-9.5, 2.58, 35.87], [-6.49, 6.46, 35.85], [-6.5, 2.67, 35.85], [-9.5, 6.55, 35.83], [-6.5, 0.61, 33.83], [-9.56, 4.54, 33.76], [-3.44, 4.59, 33.76], [-6.41, 2.64, 31.77], [-6.59, 6.45, 31.8], [-9.52, 6.53, 31.6], [-6.43, 0.56, 29.79], [-3.52, 4.72, 29.67], [-9.5, 4.72, 29.36], [-6.58, 4.61, 29.61], [-3.6, 2.67, 27.78], [-6.54, 6.63, 27.54], [-6.52, 2.45, 27.76], [-3.25, 0.6, 50.49], [-9.75, 0.61, 50.5], [-0.5, 0.61, 49.93], [-9.5, 6.54, 48.42], [-0.49, 6.38, 48.21], [-0.5, 2.76, 48.2], [-9.5, 2.59, 48.4], [-0.49, 0.61, 46.24], [-9.58, 0.59, 46.26], [-3.42, 0.62, 46.26], [-0.43, 2.61, 44.19], [-0.55, 6.52, 44.19], [-9.5, 2.59, 44.12], [-0.49, 0.61, 42.12], [-3.5, 0.69, 42.1], [-9.5, 0.52, 42.1], [-0.49, 4.56, 42.08], [-9.5, 2.58, 40.08], [-0.55, 6.57, 40.0], [-0.43, 2.56, 40.0], [-9.44, 0.58, 37.94], [-3.55, 0.63, 37.94], [-6.49, 0.61, 37.87], [-3.49, 6.54, 35.87], [-0.48, 2.5, 35.85], [-0.5, 6.63, 35.85], [-3.49, 2.59, 35.83], [-0.49, 4.56, 33.83], [-3.55, 0.58, 33.76], [-9.44, 0.63, 33.76], [-0.43, 6.55, 31.7], [-0.55, 2.61, 31.68], [-3.49, 2.59, 31.66], [-0.45, 4.61, 29.53], [-9.5, 0.89, 29.8], [-3.47, 0.5, 29.67], [-0.48, 0.6, 29.66], [-9.39, 7.25, 27.47], [-0.7, 2.49, 27.58], [-0.28, 6.66, 27.43]], "relaxed_positions_A": [[-6.55, 5.89, 7.1], [-2.87, 4.95, 7.68], [-0.54, 0.85, 8.07], [-6.05, 7.05, 8.43], [-4.35, 3.4, 9.27], [-1.54, 3.59, 9.4], [-2.75, 1.13, 9.54], [-1.22, 6.67, 9.85], [-4.22, 6.82, 8.9], [-5.92, 3.26, 10.25], [-6.07, 1.65, 11.15], [-2.98, 5.16, 11.29], [-5.77, 4.55, 11.57], [-3.07, 7.82, 11.9], [-6.01, 7.21, 12.26], [-2.96, 2.88, 12.46], [-3.0, 1.22, 13.22], [-1.5, 5.68, 13.93], [-4.51, 5.68, 13.93], [-6.01, 3.36, 14.11], [-4.51, 1.04, 14.28], [-1.5, 1.04, 14.28], [-3.0, 5.5, 14.99], [-3.0, 3.85, 15.8], [0.0, 7.45, 15.97], [-3.0, 6.83, 16.28], [-6.01, 2.17, 16.61], [-3.0, 1.55, 16.92], [0.0, 5.15, 17.09], [-6.01, 3.49, 17.9], [-4.5, 0.05, 18.61], [-1.51, 0.05, 18.61], [-3.0, 5.64, 18.78], [-1.51, 3.31, 18.95], [-4.5, 3.31, 18.95], [-6.01, 7.78, 19.67], [-5.91, 6.07, 20.34], [-3.0, 1.77, 20.58], [-6.02, 1.17, 21.0], [-2.81, 4.41, 21.26], [-5.95, 3.85, 21.53], [-3.12, 7.33, 21.68], [-2.87, 5.73, 22.55], [-1.29, 2.67, 23.69], [-4.24, 2.4, 23.05], [-5.53, 7.9, 23.38], [-4.41, 5.43, 23.53], [-1.24, 5.65, 23.43], [-2.97, 2.25, 24.37], [-2.91, 0.47, 24.61], [-11.56, 4.33, 25.05], [-3.7, 3.16, 25.89], [-0.55, 5.89, 7.1], [-8.88, 4.95, 7.68], [-6.55, 0.85, 8.07], [-0.05, 7.05, 8.43], [-10.35, 3.4, 9.27], [-7.54, 3.59, 9.4], [-8.75, 1.13, 9.54], [-7.22, 6.67, 9.85], [-10.22, 6.82, 8.9], [-11.93, 3.26, 10.25], [-0.06, 1.65, 11.15], [-8.99, 5.16, 11.29], [-11.78, 4.55, 11.57], [-9.08, 7.82, 11.9], [-0.0, 7.21, 12.26], [-8.97, 2.88, 12.46], [-9.01, 1.22, 13.22], [-7.5, 5.68, 13.93], [-10.52, 5.68, 13.93], [-12.01, 3.36, 14.11], [-10.52, 1.04, 14.28], [-7.5, 1.04, 14.28], [-9.01, 5.5, 14.99], [-9.01, 3.85, 15.8], [-6.01, 7.45, 15.97], [-9.01, 6.83, 16.28], [-12.01, 2.17, 16.61], [-9.01, 1.55, 16.92], [-6.01, 5.15, 17.09], [-12.01, 3.49, 17.9], [-10.5, 0.05, 18.61], [-7.51, 0.05, 18.61], [-9.01, 5.64, 18.78], [-7.51, 3.31, 18.95], [-10.5, 3.31, 18.95], [-12.01, 7.78, 19.67], [-0.01, 6.05, 20.28], [-9.01, 1.75, 20.68], [-0.06, 1.12, 21.06], [-9.0, 4.3, 21.47], [-11.99, 3.84, 21.51], [-8.87, 7.19, 21.21], [-8.89, 5.86, 22.47], [-7.28, 1.99, 23.85], [-10.25, 2.03, 23.44], [-0.15, 0.14, 23.69], [-10.41, 6.03, 23.52], [-7.27, 5.83, 23.37], [-8.91, 1.96, 24.73], [-9.34, 0.47, 25.87], [-6.15, 4.26, 25.1], [-9.03, 3.6, 25.48], [-9.26, 4.56, 50.52], [-3.74, 4.56, 50.52], [-6.5, 4.56, 49.96], [-3.5, 2.58, 48.44], [-6.49, 2.41, 48.23], [-6.51, 6.71, 48.23], [-3.49, 6.54, 48.43], [-6.5, 4.56, 46.27], [-3.57, 4.54, 46.29], [-9.42, 4.58, 46.29], [-6.44, 6.57, 44.22], [-6.55, 2.55, 44.21], [-3.5, 6.54, 44.14], [-6.5, 4.56, 42.14], [-9.5, 4.65, 42.12], [-3.49, 4.48, 42.12], [-6.5, 0.6, 42.1], [-3.49, 6.54, 40.1], [-6.56, 2.61, 40.03], [-6.43, 6.51, 40.03], [-3.44, 4.53, 37.97], [-9.56, 4.59, 37.97], [-0.49, 4.56, 37.89], [-9.5, 2.58, 35.9], [-6.49, 6.46, 35.87], [-6.5, 2.67, 35.87], [-9.5, 6.54, 35.85], [-6.5, 0.6, 33.86], [-9.56, 4.53, 33.78], [-3.44, 4.59, 33.78], [-6.42, 2.63, 31.78], [-6.59, 6.44, 31.8], [-9.52, 6.53, 31.62], [-6.43, 0.56, 29.8], [-3.51, 4.72, 29.68], [-9.5, 4.72, 29.37], [-6.58, 4.59, 29.61], [-3.59, 2.66, 27.79], [-6.55, 6.62, 27.54], [-6.51, 2.44, 27.76], [-3.25, 0.6, 50.52], [-9.75, 0.6, 50.52], [-0.5, 0.61, 49.96], [-9.5, 6.54, 48.44], [-0.49, 6.37, 48.23], [-0.5, 2.75, 48.23], [-9.5, 2.58, 48.43], [-0.49, 0.6, 46.27], [-9.58, 0.58, 46.29], [-3.42, 0.62, 46.29], [-0.43, 2.61, 44.22], [-0.55, 6.51, 44.21], [-9.5, 2.58, 44.14], [-0.49, 0.61, 42.14], [-3.5, 0.69, 42.12], [-9.5, 0.52, 42.12], [-0.49, 4.56, 42.1], [-9.5, 2.58, 40.1], [-0.56, 6.57, 40.03], [-0.43, 2.56, 40.03], [-9.44, 0.57, 37.97], [-3.55, 0.63, 37.97], [-6.49, 0.6, 37.89], [-3.49, 6.54, 35.9], [-0.48, 2.5, 35.87], [-0.5, 6.62, 35.87], [-3.49, 2.58, 35.85], [-0.49, 4.56, 33.86], [-3.55, 0.58, 33.78], [-9.44, 0.63, 33.78], [-0.43, 6.54, 31.71], [-0.55, 2.6, 31.69], [-3.48, 2.6, 31.68], [-0.44, 4.6, 29.55], [-9.51, 0.88, 29.8], [-3.47, 0.49, 29.68], [-0.5, 0.6, 29.66], [-9.42, 7.25, 27.47], [-0.68, 2.49, 27.57], [-0.32, 6.65, 27.44]], "largest_force_eV_per_A": 0.078}, "notes_on_the_results": {"warnings": ["r²SCAN all but closes Sc₂Te₃'s gap, so its edges are less sure."]}, "run_times": ["structure search with the learned potential PET-MAD and D3 (184 atoms): 425 s on 16 vCPUs (Intel Xeon).", "r²SCAN+rVV10 potentials and edges of a bulk crystal in our DFT code, 2 runs (13 to 20 atoms): 6 to 26 s each on 16 vCPUs (AMD EPYC, Intel Xeon).", "HSE06 band edges of a bulk crystal in our DFT code (13 atoms): 11 s on 16 vCPUs (AMD EPYC).", "HSE06 band edges of a bulk crystal in our DFT code (20 atoms): 36 s on 60 vCPUs (AMD EPYC).", "r²SCAN+rVV10 relaxation of a slab in our DFT code, 3 runs (80 to 184 atoms): 71 to 649 s each on 16 vCPUs (AMD EPYC, Intel Xeon).", "r²SCAN+rVV10 single point of a slab in our DFT code, 3 runs (80 to 184 atoms): 92 to 446 s each on 16 vCPUs (AMD EPYC, Intel Xeon)."]}